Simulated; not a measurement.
{"material": "4H SiC(0001)A on P6₃/mmc MoTe₂(0001)", "family": "junctions of semiconductors and insulators", "design": {"substrate": "MoTe2", "film": "SiC 4H", "fit": 1}, "method": "One abrupt interface between two stoichiometric slabs in vacuum, at 0 K, with the film strained to the substrate. Indices are on the axes of each space group's standard setting. Each crystal was relaxed beforehand in r²SCAN+rVV10 in VASP. The learned potential PET-MAD ranked its faces and endings, and with D3 chose the arrangement, and but for magnetic metals and some other magnets set the film's thinning and inner displacements and each slab's far face, which DFT holds as they are. r²SCAN+rVV10 in our DFT code (PAW, 480 eV, dipole correction) relaxed up to 6 Å on each side of the interface, and the same atoms of each slab alone, for up to three pairs of endings. The values are those of the pair with the highest work of separation less the cost of its two cuts, which is the potential's less what the bare slabs gain in DFT. Band edges are those of the unstrained bulk crystals in HSE06, plus any spin–orbit shift from r²SCAN in VASP, lined up by the atoms' potentials in each slab's middle, and followed to the interface along any field there.", "check_against_measurements": {"summary": "The valence offsets were compared with published measurements on 103 pairs, whatever face was measured, and the conduction offsets on 40, many of them derived from measured gaps. They were 0.91 and 0.93 eV off (root mean square). Half of the valence offsets were within 0.38 eV, but 19 missed by over 1 eV, and the worst by 3.9 eV. Sorted afterwards, those with a face that is said to be made neutral by a partly filled plane, or with a warning of a field, did no better than predicting no change, and those with a gap of over 6 eV were about 1.2 eV off. The work and the dipole are unchecked. About a fifth of the library was added after this comparison: most of its magnets, ordered alloys and semimetals, every crystal of over 24 atoms, and those with Pr, Nd or a noble gas.", "properties": {"valence offset": {"bar": "missed, with a mean error in a change of 0.92 eV, against a bar of 0.35 and 1.76 for predicting no change", "least_change_taken_as_resolved": "0.95 eV"}, "conduction offset": {"bar": "missed, with a mean error in a change of 0.70 eV, against a bar of 0.35 and 1.42 for predicting no change", "least_change_taken_as_resolved": "0.95 eV"}}}, "warnings": ["Nothing tests how far the two crystals would react in time, or whether this interface could be grown. Other faces, endings or oxygen contents can give very different values."], "caution": "Some of these results are doubtful; see the notes after them.", "substrate": {"formula": "MoTe2", "space_group": "P6_3/mmc", "lattice_lengths_A": [3.546, 3.546, 14.239], "face": "(0001)", "cells_in_the_ending": 1, "outer_planes_before_relaxing": "Te, Mo at 1.8 Å", "on_the_relaxed_bare_face": "each element's outermost atom lies at a depth of 0.0 Å for Te and 1.8 Å for Mo", "hse06_gap_eV": 1.21, "r2scan_rvv10_gap_without_spin_orbit_coupling_eV": 0.9, "spin_orbit_coupling_included": true, "bare_ionisation_energy_eV": 5.14, "bare_electron_affinity_eV": 3.93}, "film": {"formula": "SiC", "space_group": "P6_3mc (4H)", "lattice_lengths_A": [3.074, 3.074, 10.063], "face": "(0001)A", "cells_in_the_ending": 4, "outer_planes_before_relaxing": "C, Si₄ at 1.9 Å, C₄ at 2.5 Å", "on_the_relaxed_bare_face": "each element's outermost atom lies at a depth of 0.0 Å for C and 1.1 Å for Si", "note": "The lattice lengths are the unstrained crystal's, and the bare levels the strained film's.", "hse06_gap_eV": 3.14, "r2scan_rvv10_gap_without_spin_orbit_coupling_eV": 2.57, "spin_orbit_coupling_included": false, "bare_ionisation_energy_eV": 7.45, "bare_electron_affinity_eV": 4.31}, "fit": "4 cells of SiC(0001)A on 3 of MoTe₂(0001), with [2-1-10] along [1-100], in 32.7 Å² and 116 atoms; the film is strained by −0.1% and −0.1% in the plane and +0.1% along its normal", "values": {"valence_offset_eV": -1.66, "conduction_offset_eV": 0.27, "work_of_separation_J_per_m2": 0.68, "shortest_distance_across_A": 2.12, "interface_dipole_eV": 0.65, "alignment": "straddling (type I), with the lower conduction edge in MoTe₂ and the higher valence edge in MoTe₂"}, "standard_errors": {"valence_offset_eV": 0.14, "conduction_offset_eV": 0.14, "interface_dipole_eV": 0.14}, "definitions": {"valence_offset_eV": "The film's valence edge less the substrate's.", "conduction_offset_eV": "The film's conduction edge less the substrate's.", "work_of_separation_J_per_m2": "The energy to part the interface into two relaxed slabs, with the film still strained.", "shortest_distance_across_A": "The shortest distance between an atom of the substrate and one of the film.", "interface_dipole_eV": "How far joining raises the film's levels against the substrate's, from where a common vacuum level puts them.", "standard_errors": "Rough allowances for tied endings, a field in a slab, charge in r²SCAN's bands or a semimetal's gap on the k-mesh. They aren't statistical, and leave out the method's own error."}, "search": ["the learned potential PET-MAD, with D3's dispersion, relaxed 30 placings of 3 pairs of endings, and has a work of separation of 0.99 J/m² for this one", "MoTe₂ ends, before relaxing and in one cell of its face, in Te, Mo at 1.8 Å", "SiC(0001)A is made neutral by a partly filled outer plane, and ends, before relaxing and in 4 cells of its face, in C, Si₄ at 1.9 Å, C₄ at 2.5 Å"], "other_endings": ["in the same DFT with SiC ending in Si₃, C₄ at 0.6 Å, Si₄ at 2.5 Å, which ranks 0.07 J/m² behind: valence offset −0.75 eV, conduction offset +1.18 eV, dipole −0.70 eV and work of separation 0.66 J/m², with a bare ionisation energy of 5.19 eV for SiC and Si–Te nearest across (its joined cell's furthest atom, of Si, moved 0.18 Å; less sure, for a field in a slab, next to no gap in the joined cell and states deep in a bare slab's gap)", "in the same DFT with SiC ending in another arrangement of the same planes, which ranks 0.55 J/m² behind: valence offset −1.50 eV, conduction offset +0.43 eV, dipole +0.98 eV and work of separation 0.12 J/m², with a bare ionisation energy of 7.62 eV for SiC and C–Te nearest across (its joined cell's furthest atom, of Te, moved 0.27 Å; less sure, for a field in a slab, next to no gap in the joined cell, states deep in a bare slab's gap and a rearranged bare slab)"], "bonding": "shortest distance across 2.12 Å (C–Te, the film's atom first); contacts within 1.17 times their covalent radii and 0.7 Å of both atoms' shortest: C–Te 3.1 per nm² at 2.12 Å", "structure": {"cell_A": [[0.0, 6.142, 0.0], [-5.319, -3.071, 0.0], [0.0, 0.0, 64.0]], "symbols": "Te Mo Te Te Mo Te Te Mo Te Te Mo Te Te Mo Te Te Mo Te Te Mo Te Te Mo Te Te Mo Te Te Mo Te Te Mo Te Te Mo Te C C C Si Si Si Si C C C C Si Si Si Si C C C C Si Si Si Si C C C C Si Si Si Si C C C C Si Si Si Si C C C C Si Si Si Si C C C C Si Si Si Si C C C C Si Si Si Si C C C C Si Si Si Si C C C C Si Si Si Si C", "substrate_atoms": 36, "positions_from_the_learned_potential_A": [[-1.78, 1.02, 6.51], [-3.55, 2.05, 8.3], [-1.78, 1.02, 10.09], [-3.55, 2.05, 13.57], [-1.77, 1.02, 15.37], [-3.55, 2.05, 17.16], [-1.77, 1.02, 20.69], [-3.55, 2.05, 22.49], [-1.77, 1.02, 24.28], [-3.54, 2.06, 27.92], [-1.55, 0.88, 29.55], [-3.54, 2.06, 30.92], [-3.55, -2.05, 6.51], [-0.01, 2.05, 8.3], [-3.55, -2.05, 10.09], [0.0, 2.05, 13.57], [-3.55, -2.05, 15.37], [0.0, 2.05, 17.16], [-3.55, -2.05, 20.69], [0.0, 2.05, 22.49], [-3.55, -2.05, 24.28], [-5.31, -1.01, 27.69], [-3.51, -1.77, 29.55], [-5.31, -1.01, 31.4], [-0.0, 4.09, 6.51], [-1.78, -1.02, 8.3], [-0.01, 4.09, 10.09], [-1.77, 5.12, 13.57], [0.0, 4.09, 15.37], [-1.77, 5.12, 17.16], [0.0, 4.09, 20.69], [-1.77, 5.12, 22.49], [0.0, 4.09, 24.28], [-1.77, -1.01, 27.64], [-0.24, 4.0, 29.55], [-1.76, -1.01, 31.51], [-0.92, 0.53, 57.48], [-3.54, -0.99, 57.49], [-3.54, 2.04, 57.48], [-5.22, -1.18, 56.97], [-5.23, 2.22, 56.98], [-2.84, 3.6, 56.98], [-2.66, 0.53, 57.06], [-0.01, 2.08, 55.07], [-0.01, 5.11, 55.07], [-2.64, 3.6, 55.07], [-2.66, 0.52, 55.07], [-1.78, 2.05, 54.46], [-1.78, -1.0, 54.46], [-4.43, -2.55, 54.46], [-4.42, 0.52, 54.46], [-1.77, 2.06, 52.57], [-1.77, -1.01, 52.57], [-4.43, -2.55, 52.57], [-4.43, 0.53, 52.57], [-5.32, -1.01, 51.94], [-5.32, 2.06, 51.94], [-2.66, 3.6, 51.94], [-2.66, 0.53, 51.94], [-5.32, -1.01, 50.06], [-5.32, 2.06, 50.06], [-2.66, 3.6, 50.06], [-2.66, 0.53, 50.06], [-0.88, 3.6, 49.42], [-0.88, 0.53, 49.42], [-3.54, -1.01, 49.42], [-3.54, 2.06, 49.42], [-0.88, 3.6, 47.53], [-0.88, 0.53, 47.53], [-3.54, -1.01, 47.53], [-3.54, 2.06, 47.53], [-5.32, -1.01, 46.9], [-5.32, 2.06, 46.9], [-2.66, 3.6, 46.9], [-2.66, 0.53, 46.9], [-5.32, -1.01, 45.02], [-5.32, 2.06, 45.02], [-2.66, 3.6, 45.02], [-2.66, 0.53, 45.02], [-1.77, 2.06, 44.39], [-1.77, -1.01, 44.39], [-4.43, -2.54, 44.39], [-4.43, 0.53, 44.39], [-1.77, 2.06, 42.49], [-1.77, -1.01, 42.49], [-4.43, -2.55, 42.49], [-4.43, 0.53, 42.49], [-5.32, -1.01, 41.87], [-5.32, 2.06, 41.87], [-2.66, 3.6, 41.87], [-2.66, 0.53, 41.87], [-5.32, -1.01, 39.98], [-5.32, 2.06, 39.98], [-2.66, 3.6, 39.98], [-2.66, 0.53, 39.98], [-0.88, 3.6, 39.35], [-0.88, 0.53, 39.35], [-3.54, -1.01, 39.35], [-3.54, 2.06, 39.35], [-0.88, 3.58, 37.44], [-0.88, 0.54, 37.44], [-3.56, -1.01, 37.44], [-3.54, 2.06, 37.46], [-5.32, -1.01, 36.74], [-0.0, 5.13, 36.88], [-2.66, 3.6, 36.88], [-2.66, 0.52, 36.88], [-5.32, -1.01, 34.64], [-0.02, 5.13, 35.01], [-2.65, 3.61, 35.01], [-2.65, 0.5, 35.01], [-1.93, 2.06, 34.24], [-1.77, -1.01, 34.49], [-4.35, 3.45, 34.24], [-4.35, 0.66, 34.24], [-3.54, 2.06, 33.02]], "relaxed_positions_A": [[-1.78, 1.02, 6.51], [-3.55, 2.05, 8.3], [-1.78, 1.02, 10.09], [-3.55, 2.05, 13.57], [-1.77, 1.02, 15.37], [-3.55, 2.05, 17.16], [-1.77, 1.02, 20.69], [-3.55, 2.05, 22.49], [-1.77, 1.02, 24.28], [-3.55, 2.05, 27.92], [-1.6, 0.82, 29.55], [-3.55, 2.05, 30.96], [-3.55, -2.05, 6.51], [-0.01, 2.05, 8.3], [-3.55, -2.05, 10.09], [0.0, 2.05, 13.57], [-3.55, -2.05, 15.37], [0.0, 2.05, 17.16], [-3.55, -2.05, 20.69], [0.0, 2.05, 22.49], [-3.55, -2.05, 24.28], [-5.32, -1.02, 27.7], [-3.46, -1.79, 29.55], [-5.32, -1.02, 31.41], [-0.0, 4.09, 6.51], [-1.78, -1.02, 8.3], [-0.01, 4.09, 10.09], [-1.77, 5.12, 13.57], [0.0, 4.09, 15.37], [-1.77, 5.12, 17.16], [0.0, 4.09, 20.69], [-1.77, 5.12, 22.49], [0.0, 4.09, 24.28], [-1.77, -1.02, 27.59], [-0.26, 4.05, 29.55], [-1.77, -1.02, 31.53], [-0.91, 0.53, 57.54], [-3.53, -0.99, 57.55], [-3.54, 2.04, 57.54], [-5.22, -1.18, 57.04], [-5.23, 2.22, 57.04], [-2.84, 3.6, 57.04], [-2.66, 0.53, 57.12], [-0.01, 2.08, 55.13], [-0.01, 5.11, 55.13], [-2.64, 3.59, 55.13], [-2.66, 0.52, 55.13], [-1.78, 2.05, 54.53], [-1.78, -1.0, 54.53], [-4.43, -2.55, 54.52], [-4.42, 0.52, 54.53], [-1.77, 2.06, 52.63], [-1.77, -1.01, 52.63], [-4.43, -2.55, 52.63], [-4.43, 0.52, 52.63], [-5.32, -1.01, 52.0], [-5.32, 2.06, 52.0], [-2.66, 3.6, 52.0], [-2.66, 0.52, 52.0], [-5.31, -1.01, 50.12], [-5.31, 2.06, 50.12], [-2.65, 3.59, 50.12], [-2.65, 0.52, 50.12], [-0.88, 3.6, 49.49], [-0.88, 0.52, 49.49], [-3.54, -1.01, 49.49], [-3.54, 2.06, 49.49], [-0.88, 3.6, 47.59], [-0.88, 0.53, 47.59], [-3.54, -1.01, 47.59], [-3.54, 2.06, 47.59], [-5.32, -1.01, 46.97], [-5.32, 2.06, 46.97], [-2.66, 3.6, 46.97], [-2.66, 0.52, 46.97], [-5.32, -1.01, 45.08], [-5.32, 2.06, 45.08], [-2.66, 3.6, 45.08], [-2.66, 0.53, 45.08], [-1.77, 2.06, 44.45], [-1.77, -1.01, 44.45], [-4.43, -2.55, 44.45], [-4.43, 0.52, 44.45], [-1.77, 2.06, 42.56], [-1.77, -1.01, 42.56], [-4.43, -2.55, 42.56], [-4.43, 0.52, 42.56], [-5.32, -1.01, 41.93], [-5.32, 2.06, 41.93], [-2.66, 3.6, 41.93], [-2.66, 0.52, 41.93], [-5.31, -1.01, 40.04], [-5.31, 2.06, 40.04], [-2.65, 3.59, 40.04], [-2.65, 0.52, 40.04], [-0.88, 3.6, 39.41], [-0.88, 0.52, 39.41], [-3.54, -1.01, 39.41], [-3.54, 2.06, 39.41], [-0.87, 3.58, 37.51], [-0.87, 0.54, 37.51], [-3.56, -1.01, 37.51], [-3.54, 2.06, 37.52], [-5.31, -1.01, 36.81], [-0.0, 5.13, 36.93], [-2.65, 3.6, 36.93], [-2.65, 0.52, 36.93], [-5.31, -1.01, 34.72], [-0.01, 5.13, 35.07], [-2.64, 3.61, 35.07], [-2.64, 0.51, 35.07], [-1.92, 2.06, 34.29], [-1.77, -1.01, 34.5], [-4.35, 3.46, 34.29], [-4.35, 0.66, 34.3], [-3.54, 2.06, 33.07]], "largest_force_eV_per_A": 0.045}, "notes_on_the_results": {"warnings": ["The slab of SiC carries a field, by which its levels are put 0.95 eV lower at the interface than in its middle. The values are less sure for that.", "Alone, the slab of SiC has states deep in its gap, as a face that isn't fully reconstructed does. Its bare levels, the dipole and the work may therefore be far from a real surface's, and so may the line-up where the crystals hardly bond.", "The joined cell has next to no gap in r²SCAN, so the offsets depend on how the states there are filled.", "The joined cell has rearranged, moving an atom of C in SiC by 1.9 Å, and another search could end elsewhere.", "Alone, the slab of SiC has rearranged, moving an atom of C by 1.9 Å, much as in the joined cell. Its bare levels are that slab's, and the work is measured against it."]}, "run_times": ["structure search with the learned potential PET-MAD and D3 (116 atoms): 419 s on 16 vCPUs (AMD EPYC).", "r²SCAN+rVV10 potentials and edges of a bulk crystal in our DFT code, 2 runs (6 to 8 atoms): 4 to 9 s each on 16 vCPUs (AMD EPYC).", "HSE06 band edges of a bulk crystal in our DFT code, 2 runs (6 to 8 atoms): 6 to 31 s each on 16 vCPUs (AMD EPYC, Intel Xeon).", "r²SCAN+rVV10 relaxation of a slab in our DFT code, 7 runs (36 to 116 atoms): 29 to 780 s each on 16 vCPUs (AMD EPYC).", "r²SCAN+rVV10 single point of a slab in our DFT code, 7 runs (36 to 116 atoms): 24 to 187 s each on 16 vCPUs (AMD EPYC, Intel Xeon)."]}